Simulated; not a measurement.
{"material": "C2/m CuAl(001) on Fm-3m SrF₂(111)", "family": "metals on semiconductors and insulators", "design": {"substrate": "SrF2", "film": "CuAl", "fit": 1}, "method": "One abrupt interface between two stoichiometric slabs in vacuum, at 0 K, with the film strained to the substrate. Indices are on the axes of each space group's standard setting. Each crystal was relaxed beforehand in r²SCAN+rVV10 in VASP. The learned potential PET-MAD ranked its faces and endings, and with D3 chose the arrangement, and but for magnetic metals and some other magnets set the film's thinning and inner displacements and each slab's far face, which DFT holds as they are. r²SCAN+rVV10 in our DFT code (PAW, 480 eV, dipole correction) relaxed up to 6 Å on each side of the interface, and the same atoms of each slab alone, for up to three pairs of endings. The values are those of the pair with the highest work of separation less the cost of its two cuts, which is the potential's less what the bare slabs gain in DFT. Band edges are those of the unstrained bulk crystals in HSE06, plus any spin–orbit shift from r²SCAN in VASP, lined up by the atoms' potentials in each slab's middle, and followed to the interface along any field there.", "check_against_measurements": {"summary": "The barriers were compared with published measurements on 249 pairs, whatever face was measured and with a pair's two barriers related by its measured gap, and were 0.45 eV off for electrons and 0.53 for holes (root mean square), with the largest misses on wide gaps. Their differences between two substrates under one metal beat predicting none, though for electrons only narrowly without the gaps of over 5 eV, but those between two metals on one substrate didn't: they were 0.44 eV off against 0.38, though 70% of those measured at 0.2 eV or more had the right sign. The works were compared with those of 62 pairs, mostly from liquid drops on ceramics or glass and then raised by 28% (the median by which the solid metals' calculated surface energies exceed their liquids' measured surface tensions), and were 0.76 J/m² too high on average, most of all on nitrides, SiC and diamond, and their differences were worse than predicting none (1.04 against 0.54 J/m²). The dipole is unchecked. Where two metals' barriers were calculated to differ by 0.65 eV or more, the measured difference was typically a third of that, so a ranking of metals is the calculation's, and may not hold in real contacts. The 25 electron barriers that were calculated at 0.6 eV or less, with 1.5 eV or more for holes, were 0.5 eV too low on average. About a fifth of the library was added after this comparison: most of its magnets, ordered alloys and semimetals, every crystal of over 24 atoms, and those with Pr, Nd or a noble gas. Eleven electron barriers with those metals, seven of them Cr's, were then 0.77 eV off, or 0.43 without Cr on BN, which was 2.2 eV too low. Three more were stopped unfinished.", "properties": {"electron barrier": {"bar": "missed, with an error in a change of substrate of 0.63 eV, against a bar of 0.40 and 1.31 for predicting no change", "least_change_taken_as_resolved": "0.65 eV"}, "hole barrier": {"bar": "missed, with an error in a change of substrate of 0.80 eV, against a bar of 0.40 and 1.71 for predicting no change", "least_change_taken_as_resolved": "0.8 eV"}}, "failed": {"a barrier's change between two metals on one substrate": "an error of 0.44 eV, against a bar of 0.40 and 0.38 for predicting no change", "work of separation": "an error in a change of 1.04 J/m², against a bar of 0.45 and 0.54 for predicting no change"}}, "known_limit": "Against measurements of liquid metals on crystals with a gap, this method's works of separation did worse than predicting no change. They are those of ideal, clean faces, and can be many times the measured ones, above all on diamond, SiC and nitrides. Our DFT code often warns that a k-mesh, which is shifted off Γ, lacks the crystal's symmetry. For 107 bulk crystals with that warning, the HSE06 gaps were within 0.1 eV of VASP's. Its effect on the slabs is untested.", "warnings": ["Nothing tests how far the two crystals would react in time, or whether this interface could be grown. Other faces, endings or oxygen contents can give very different values."], "caution": "Some of these results are doubtful; see the notes after them.", "substrate": {"formula": "SrF2", "space_group": "Fm-3m", "lattice_lengths_A": [5.774, 5.774, 5.774], "face": "(111)", "cells_in_the_ending": 1, "outer_planes_before_relaxing": "F, Sr at 0.8 Å, F at 1.7 Å", "on_the_relaxed_bare_face": "each element's outermost atom lies at a depth of 0.0 Å for F and 0.8 Å for Sr", "hse06_gap_eV": 9.07, "r2scan_rvv10_gap_without_spin_orbit_coupling_eV": 7.5, "spin_orbit_coupling_included": true, "bare_ionisation_energy_eV": 9.41, "bare_electron_affinity_eV": 0.34}, "film": {"formula": "CuAl", "space_group": "C2/m", "lattice_lengths_A": [11.932, 4.062, 6.834], "face": "(001)", "cells_in_the_ending": 1, "outer_planes_before_relaxing": "CuAl₂, Cu₂ at 1.3 Å, Al₂ at 2.7 Å", "on_the_relaxed_bare_face": "each element's outermost atom lies at a depth of 0.0 Å for Cu and 0.0 Å for Al", "note": "The lattice lengths are the unstrained crystal's, and the bare levels the strained film's.", "bare_work_function_eV": 4.01}, "fit": "3 cells of CuAl(001) on 5 of SrF₂(111), with [010] along [10-1], in 72.2 Å² and 180 atoms; the film is strained by +0.5% and −1.2% in the plane and +0.5% along its normal", "values": {"electron_barrier_eV": 1.74, "hole_barrier_eV": 7.33, "work_of_separation_J_per_m2": 0.59, "shortest_distance_across_A": 1.83, "interface_dipole_eV": 1.93}, "standard_errors": {}, "definitions": {"electron_barrier_eV": "The substrate's conduction edge less the Fermi level.", "hole_barrier_eV": "The Fermi level less the substrate's valence edge.", "work_of_separation_J_per_m2": "The energy to part the interface into two relaxed slabs, with the film still strained.", "shortest_distance_across_A": "The shortest distance between an atom of the substrate and one of the film.", "interface_dipole_eV": "How far joining raises the film's levels against the substrate's, from where a common vacuum level puts them."}, "search": ["the learned potential PET-MAD, with D3's dispersion, relaxed 48 placings of 3 pairs of endings, and has a work of separation of 0.83 J/m² for this one", "SrF₂ ends, before relaxing and in one cell of its face, in F, Sr at 0.8 Å, F at 1.7 Å", "CuAl ends, before relaxing and in one cell of its face, in CuAl₂, Cu₂ at 1.3 Å, Al₂ at 2.7 Å"], "other_endings": ["in the same DFT with CuAl ending in Cu₂, Al₂ at 1.4 Å, Al at 1.7 Å, Cu₂ at 3.0 Å, which ranks 0.10 J/m² behind: electron barrier 3.02 eV, hole barrier 6.05 eV, dipole +1.12 eV and work of separation 0.48 J/m², with a bare work function of 4.48 eV for CuAl and Cu–F nearest across (its joined cell's furthest atom, of Cu, moved 0.37 Å)", "in the same DFT with CuAl ending in Cu₂, CuAl₂ at 1.3 Å, Cu₂ at 2.7 Å, which ranks 0.22 J/m² behind: electron barrier 3.39 eV, hole barrier 5.69 eV, dipole +1.06 eV and work of separation 0.46 J/m², with a bare work function of 4.78 eV for CuAl and Cu–F nearest across (its joined cell's furthest atom, of Cu, moved 0.46 Å)"], "bonding": "shortest distance across 1.83 Å (Al–F, the film's atom first); contacts within 1.17 times their covalent radii and 0.7 Å of both atoms' shortest: Al–F 4.2 per nm² at 1.83–1.95 Å, Cu–Sr 1.4 per nm² at 3.09 Å, Al–Sr 2.8 per nm² at 3.39–3.65 Å", "structure": {"cell_A": [[4.083, 0.0, 0.0], [-2.041, 17.679, 0.0], [0.0, 0.0, 50.4]], "symbols": "F Sr F F Sr F F Sr F F Sr F F Sr F F Sr F F Sr F F Sr F F Sr F F Sr F F Sr F F Sr F F Sr F F Sr F F Sr F F Sr F F Sr F F Sr F F Sr F F Sr F F Sr F F Sr F F Sr F F Sr F F Sr F F Sr F F Sr F F Sr F F Sr F F Sr F Cu Cu Al Al Al Cu Cu Al Cu Al Cu Cu Al Al Al Cu Cu Al Cu Al Cu Cu Al Al Al Cu Cu Al Cu Al Cu Cu Al Al Al Cu Cu Al Cu Al Cu Cu Al Al Al Cu Cu Al Cu Al Cu Cu Al Al Al Cu Cu Al Cu Al Cu Cu Al Al Al Cu Cu Al Cu Al Cu Cu Al Al Al Cu Cu Al Cu Al Cu Cu Al Al Al Cu Cu Al Cu Al", "substrate_atoms": 90, "positions_from_the_learned_potential_A": [[0.0, 0.0, 7.23], [2.04, 1.18, 8.04], [0.0, 2.36, 8.88], [2.04, 1.18, 10.52], [-0.0, 2.36, 11.36], [0.0, 0.0, 12.2], [0.0, 2.36, 13.86], [0.0, 0.0, 14.7], [2.04, 1.18, 15.53], [0.0, 0.0, 17.2], [2.04, 1.18, 18.03], [0.0, 2.36, 18.86], [2.04, 1.18, 20.53], [-0.0, 2.35, 21.32], [0.0, 0.08, 22.23], [-0.0, 2.34, 24.3], [2.04, 17.51, 24.65], [2.04, 0.1, 26.09], [2.05, 3.54, 7.23], [0.0, 4.71, 8.04], [2.05, 5.89, 8.88], [0.0, 4.72, 10.52], [2.04, 5.89, 11.36], [2.04, 3.54, 12.2], [2.04, 5.89, 13.86], [2.04, 3.54, 14.7], [-0.0, 4.71, 15.53], [2.04, 3.54, 17.2], [-0.0, 4.71, 18.03], [2.04, 5.89, 18.86], [-0.0, 4.71, 20.53], [2.04, 5.89, 21.31], [2.04, 3.48, 22.35], [2.04, 5.87, 23.9], [2.04, 3.62, 24.82], [-0.0, 5.02, 25.75], [0.0, 7.07, 7.23], [2.04, 8.25, 8.04], [0.0, 9.43, 8.88], [2.04, 8.25, 10.52], [-0.0, 9.43, 11.36], [-0.0, 7.07, 12.2], [0.0, 9.43, 13.86], [-0.0, 7.07, 14.7], [2.04, 8.25, 15.53], [-0.0, 7.07, 17.2], [2.04, 8.25, 18.03], [0.0, 9.43, 18.86], [2.04, 8.25, 20.53], [0.0, 9.46, 21.31], [-0.0, 7.05, 22.2], [0.0, 9.4, 23.9], [-0.0, 7.15, 24.6], [2.04, 7.93, 25.77], [2.05, 10.61, 7.23], [0.0, 11.79, 8.04], [2.05, 12.96, 8.88], [0.0, 11.79, 10.52], [2.04, 12.96, 11.36], [2.04, 10.61, 12.2], [2.04, 12.96, 13.86], [2.04, 10.61, 14.7], [-0.0, 11.79, 15.53], [2.04, 10.61, 17.2], [-0.0, 11.79, 18.03], [2.04, 12.96, 18.86], [-0.0, 11.79, 20.53], [2.04, 12.96, 21.31], [2.04, 10.58, 22.22], [2.04, 12.97, 23.77], [2.04, 10.71, 24.68], [0.0, 11.85, 25.31], [0.0, 14.14, 7.23], [2.04, 15.32, 8.04], [0.0, 16.5, 8.88], [2.04, 15.32, 10.52], [-0.0, 16.5, 11.36], [-0.0, 14.14, 12.2], [0.0, 16.5, 13.86], [-0.0, 14.14, 14.7], [2.04, 15.32, 15.53], [-0.0, 14.14, 17.2], [2.04, 15.32, 18.03], [0.0, 16.5, 18.86], [2.04, 15.32, 20.53], [-0.0, 16.48, 21.29], [-0.0, 14.15, 22.16], [0.0, 16.52, 23.76], [0.0, 14.13, 24.61], [2.04, 15.26, 25.38], [2.04, 12.98, 43.17], [-0.0, 11.38, 43.13], [2.04, 15.19, 42.01], [-0.0, 13.38, 41.97], [2.04, 11.16, 41.63], [-0.0, 15.02, 40.28], [2.04, 13.42, 40.29], [-0.0, 9.87, 39.05], [2.04, 11.28, 39.01], [-0.0, 12.69, 39.0], [-0.0, 15.0, 37.76], [2.04, 13.41, 37.68], [2.04, 11.33, 36.43], [2.04, 15.26, 36.21], [-0.0, 13.28, 35.99], [-0.0, 11.2, 34.74], [2.04, 9.62, 34.66], [2.04, 11.92, 33.41], [-0.0, 13.33, 33.39], [2.04, 14.74, 33.37], [-0.01, 11.14, 32.12], [2.04, 9.53, 32.05], [-0.01, 13.38, 30.91], [2.04, 11.46, 30.68], [2.04, 15.32, 30.35], [2.03, 13.23, 29.07], [-0.01, 11.71, 29.11], [-0.01, 14.2, 28.23], [2.03, 15.45, 27.82], [2.03, 10.83, 28.08], [-0.0, 7.09, 43.17], [2.04, 5.49, 43.13], [-0.01, 9.3, 42.01], [2.04, 7.49, 41.97], [-0.01, 5.26, 41.63], [2.04, 9.12, 40.28], [-0.0, 7.52, 40.29], [2.04, 3.97, 39.05], [-0.0, 5.39, 39.01], [2.04, 6.8, 39.0], [2.04, 9.11, 37.76], [-0.0, 7.52, 37.68], [-0.0, 5.44, 36.43], [-0.0, 9.36, 36.21], [2.04, 7.39, 35.99], [2.04, 5.31, 34.74], [-0.0, 3.72, 34.66], [-0.0, 6.02, 33.41], [2.04, 7.43, 33.39], [-0.0, 8.85, 33.37], [2.04, 5.3, 32.09], [-0.0, 3.72, 32.07], [2.04, 7.49, 30.73], [-0.0, 5.55, 30.52], [-0.0, 9.41, 30.34], [-0.01, 7.33, 28.87], [2.04, 5.83, 28.87], [2.03, 8.12, 27.63], [-0.01, 9.56, 27.85], [-0.01, 4.99, 27.64], [2.04, 1.2, 43.17], [2.04, 17.27, 43.13], [2.04, 3.41, 42.01], [-0.0, 1.6, 41.97], [-0.01, 17.05, 41.63], [-0.0, 3.23, 40.28], [2.04, 1.63, 40.29], [2.04, 15.76, 39.05], [-0.0, 17.17, 39.01], [-0.0, 0.9, 39.0], [-0.0, 3.21, 37.76], [2.04, 1.63, 37.68], [-0.0, 17.23, 36.43], [2.04, 3.47, 36.21], [-0.0, 1.5, 35.99], [2.04, 17.09, 34.74], [-0.0, 15.51, 34.66], [2.04, 0.13, 33.41], [-0.0, 1.54, 33.39], [2.04, 2.95, 33.37], [2.04, 17.03, 32.11], [-0.0, 15.47, 32.09], [-0.0, 1.58, 30.9], [-0.0, 17.29, 30.6], [2.04, 3.54, 30.42], [2.03, 1.46, 29.17], [2.04, 17.6, 29.01], [-0.01, 2.31, 28.13], [2.03, 3.58, 27.95], [-0.01, 16.99, 27.73]], "relaxed_positions_A": [[0.0, 0.0, 7.23], [2.04, 1.18, 8.04], [0.0, 2.36, 8.88], [2.04, 1.18, 10.52], [-0.0, 2.36, 11.36], [0.0, 0.0, 12.2], [0.0, 2.36, 13.86], [0.0, 0.0, 14.7], [2.04, 1.18, 15.53], [0.0, 0.0, 17.2], [2.04, 1.18, 18.03], [0.0, 2.36, 18.86], [2.04, 1.18, 20.53], [-0.0, 2.35, 21.4], [-0.0, 0.06, 22.19], [-0.0, 2.36, 24.12], [2.04, 17.53, 24.68], [2.04, 0.11, 26.08], [2.05, 3.54, 7.23], [0.0, 4.71, 8.04], [2.05, 5.89, 8.88], [0.0, 4.72, 10.52], [2.04, 5.89, 11.36], [2.04, 3.54, 12.2], [2.04, 5.89, 13.86], [2.04, 3.54, 14.7], [0.0, 4.71, 15.53], [2.04, 3.54, 17.2], [0.0, 4.71, 18.03], [2.04, 5.89, 18.86], [0.0, 4.71, 20.53], [2.04, 5.89, 21.36], [2.04, 3.51, 22.31], [2.04, 5.89, 23.89], [2.04, 3.63, 24.87], [-0.0, 4.97, 25.69], [0.0, 7.07, 7.23], [2.04, 8.25, 8.04], [0.0, 9.43, 8.88], [2.04, 8.25, 10.52], [-0.0, 9.43, 11.36], [0.0, 7.07, 12.2], [0.0, 9.43, 13.86], [0.0, 7.07, 14.7], [2.04, 8.25, 15.53], [0.0, 7.07, 17.2], [2.04, 8.25, 18.03], [0.0, 9.43, 18.86], [2.04, 8.25, 20.53], [-0.0, 9.45, 21.36], [-0.0, 7.05, 22.21], [-0.0, 9.37, 23.85], [-0.0, 7.15, 24.67], [2.04, 8.0, 25.75], [2.05, 10.61, 7.23], [0.0, 11.79, 8.04], [2.05, 12.96, 8.88], [0.0, 11.79, 10.52], [2.04, 12.96, 11.36], [2.04, 10.61, 12.2], [2.04, 12.96, 13.86], [2.04, 10.61, 14.7], [0.0, 11.79, 15.53], [2.04, 10.61, 17.2], [0.0, 11.79, 18.03], [2.04, 12.96, 18.86], [0.0, 11.79, 20.53], [2.04, 12.97, 21.35], [2.04, 10.57, 22.19], [2.04, 12.93, 23.74], [2.04, 10.69, 24.69], [0.0, 11.81, 25.19], [0.0, 14.14, 7.23], [2.04, 15.32, 8.04], [0.0, 16.5, 8.88], [2.04, 15.32, 10.52], [-0.0, 16.5, 11.36], [0.0, 14.14, 12.2], [0.0, 16.5, 13.86], [0.0, 14.14, 14.7], [2.04, 15.32, 15.53], [0.0, 14.14, 17.2], [2.04, 15.32, 18.03], [0.0, 16.5, 18.86], [2.04, 15.32, 20.53], [-0.0, 16.49, 21.33], [0.0, 14.16, 22.14], [-0.0, 16.58, 23.73], [-0.0, 14.12, 24.63], [2.04, 15.26, 25.13], [2.04, 12.97, 43.2], [-0.0, 11.37, 43.15], [2.04, 15.19, 42.03], [-0.0, 13.37, 41.99], [2.04, 11.15, 41.65], [-0.0, 15.01, 40.3], [2.04, 13.41, 40.31], [-0.0, 9.86, 39.07], [2.04, 11.27, 39.04], [-0.0, 12.68, 39.03], [-0.0, 14.99, 37.78], [2.04, 13.41, 37.71], [2.04, 11.33, 36.46], [2.04, 15.25, 36.23], [-0.0, 13.27, 36.01], [-0.0, 11.19, 34.76], [2.04, 9.61, 34.69], [2.04, 11.91, 33.44], [-0.0, 13.32, 33.42], [2.04, 14.73, 33.39], [-0.0, 11.13, 32.14], [2.04, 9.5, 32.05], [-0.0, 13.37, 30.92], [2.04, 11.44, 30.69], [2.04, 15.3, 30.42], [2.04, 13.25, 29.1], [-0.0, 11.72, 29.11], [-0.0, 14.24, 28.28], [2.04, 15.49, 27.91], [2.04, 10.87, 28.08], [-0.0, 7.08, 43.2], [2.04, 5.48, 43.15], [-0.01, 9.29, 42.03], [2.04, 7.48, 41.99], [-0.01, 5.26, 41.65], [2.04, 9.12, 40.3], [-0.0, 7.52, 40.31], [2.04, 3.97, 39.07], [-0.0, 5.38, 39.04], [2.04, 6.79, 39.03], [2.04, 9.1, 37.78], [-0.0, 7.51, 37.71], [-0.0, 5.43, 36.46], [-0.0, 9.36, 36.23], [2.04, 7.38, 36.01], [2.04, 5.3, 34.76], [-0.0, 3.72, 34.69], [-0.0, 6.02, 33.44], [2.04, 7.43, 33.42], [-0.0, 8.84, 33.39], [2.04, 5.32, 32.09], [-0.0, 3.72, 32.08], [2.04, 7.47, 30.7], [-0.0, 5.53, 30.48], [-0.0, 9.39, 30.37], [-0.0, 7.34, 28.84], [2.04, 5.82, 28.8], [2.04, 8.16, 27.65], [-0.0, 9.58, 27.89], [-0.0, 4.94, 27.64], [2.04, 1.19, 43.2], [2.04, 17.27, 43.15], [2.04, 3.4, 42.03], [-0.0, 1.59, 41.99], [-0.01, 17.04, 41.65], [-0.0, 3.22, 40.3], [2.04, 1.62, 40.31], [2.04, 15.75, 39.07], [-0.0, 17.16, 39.04], [-0.0, 0.89, 39.03], [-0.0, 3.21, 37.78], [2.04, 1.62, 37.71], [-0.0, 17.22, 36.46], [2.04, 3.46, 36.23], [-0.0, 1.49, 36.01], [2.04, 17.09, 34.76], [-0.0, 15.5, 34.69], [2.04, 0.12, 33.44], [-0.0, 1.53, 33.42], [2.04, 2.95, 33.39], [2.04, 17.04, 32.13], [-0.0, 15.46, 32.12], [-0.0, 1.59, 30.9], [-0.0, 17.27, 30.6], [2.04, 3.54, 30.43], [2.04, 1.47, 29.2], [2.04, 17.61, 29.03], [-0.0, 2.29, 28.13], [2.04, 3.57, 27.96], [-0.0, 17.02, 27.74]], "largest_force_eV_per_A": 0.018}, "notes_on_the_results": {"warnings": ["The joined cell has rearranged, moving an atom of F in SrF₂ by 1.2 Å, and another search could end elsewhere."]}, "run_times": ["structure search with the learned potential PET-MAD and D3 (180 atoms): 328 s on 16 vCPUs (AMD EPYC).", "r²SCAN+rVV10 potentials and edges of a bulk crystal in our DFT code (3 atoms): 8 s on 16 vCPUs (Intel Xeon).", "HSE06 band edges of a bulk crystal in our DFT code (3 atoms): 9 s on 16 vCPUs (Intel Xeon).", "r²SCAN+rVV10 relaxation of a slab in our DFT code, 7 runs (90 to 180 atoms): 170 to 3,016 s each on 16 vCPUs (Intel Xeon).", "r²SCAN+rVV10 single point of a slab in our DFT code, 7 runs (90 to 180 atoms): 127 to 799 s each on 16 vCPUs (Intel Xeon)."]}